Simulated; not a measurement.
{"formula": "Fr2TlInCl6", "space_group": "Fm-3m", "property": "orbital make-up of the electronic states", "method": {"name": "r²SCAN+rVV10, with Löwdin's projections of the states", "program": "our DFT code", "known_error": "In our tests on 61 crystals, our DFT code and VASP agreed within 0.05 eV on a centre and 1 point on a share nine times in ten, but another choice of orbitals often changes a share by 10 to 60% of itself, and typically moves a centre by 0.1 eV, or by 0.3 for an early metal's d and 0.7 for a metal's p."}, "notes": ["Our DFT code projects the states on free atoms' orbitals, made orthogonal by Löwdin's method, and our own script averages over energy, so counts and shares are approximate.", "A shell's centre is the mean energy of the middle 80% of its filled states, over all its element's atoms, and its marks are the means around their 10% and 90% points. Its count includes its share of the bonds, so a formally empty shell has one too.", "Energies are from the valence-band top, and states are counted down to −17 eV. A shell may have gaps between its marks, so its centre is a mean and needn't be a level. Weight in a distant band can pull a mark far out, and the centre too.", "The shares of the highest filled and the lowest empty state are means over any states that are degenerate with them. Those within 0.3 eV can differ, since a flatter band nearby can outweigh that state.", "The rest of the states lies in shells that aren't named, such as most elements' outer s, or in no orbital, as between the atoms. Most metals' empty p shells aren't projected on, so their neighbours' counts and shares take in part of that weight.", "These states are calculated without spin–orbit coupling, which would split In 5p and Tl 6p.", "The remaining notes are on the crystal's structure and ground state.", "Nearly all the compounds of Fr from which the hull is built are copies of like elements' compounds, so a missing competing phase is likelier than usual.", "Without spin–orbit coupling, the gap in r²SCAN+rVV10 of a halide of Tl or Pb is typically about 10% too narrow."], "values": {"filled_shells": {"Tl 6s": {"electrons_per_atom": 1.9, "centre_eV": -3.07, "lower_mark_eV": -5.7, "upper_mark_eV": -0.2}, "Tl 6p": {"electrons_per_atom": 0.9, "centre_eV": null, "lower_mark_eV": null, "upper_mark_eV": -2.0}, "In 5s": {"electrons_per_atom": 0.8, "centre_eV": -7.03, "lower_mark_eV": -15.0, "upper_mark_eV": -3.9}, "In 5p": {"electrons_per_atom": 1.5, "centre_eV": null, "lower_mark_eV": null, "upper_mark_eV": -2.7}, "Cl 3p": {"electrons_per_atom": 5.5, "centre_eV": -2.13, "lower_mark_eV": -4.1, "upper_mark_eV": -1.4}}, "shares_within_0.3_eV_of_the_valence_band_top_percent": {"Cl 3p": 57, "Tl 6s": 37, "In 5p": 2, "In 5s": 1, "the rest": 3}, "shares_within_0.3_eV_of_the_conduction_band_bottom_percent": {"In 5s": 38, "Tl 6p": 28, "Cl 3p": 20, "the rest": 13}, "shares_of_the_highest_filled_state_percent": {"Cl 3p": 60, "Tl 6s": 36, "In 5s": 1, "the rest": 3}, "shares_of_the_lowest_empty_state_percent": {"In 5s": 39, "Tl 6p": 31, "Cl 3p": 17, "the rest": 13}}, "structure": {"cell": {"a": 11.016}, "sites": [["Fr", "8c", 0.25, 0.25, 0.25], ["Tl", "4a", 0, 0, 0], ["In", "4b", 0.5, 0.5, 0.5], ["Cl", "24e", 0.2714, 0, 0]], "relaxed_in": "r²SCAN+rVV10", "starting_structure": "a guess, made by putting other elements into another crystal's structure, with its cell estimated from like compounds, by learned potentials and a fit to DFT's volumes"}, "ground_state": {"method": "r²SCAN+rVV10", "program": "our DFT code", "energy_above_hull_meV_per_atom": 1, "magnetic_order": "none"}, "notes_on_the_results": {"notes": ["Part of Tl 6p lies far down, among the s bands, which pull its lower mark down to −14.8 eV, and can pull its centre too, which comes out at −5.80 eV, so neither is given as a value.", "Part of In 5p lies far down, among the s bands, which pull its lower mark down to −14.6 eV, and can pull its centre too, which comes out at −7.93 eV, so neither is given as a value."]}, "run_times": {"this_property": ["Our DFT code, r²SCAN+rVV10 single point with density of states (10 atoms, 4×4×4 k-mesh, 9×9×9 k-mesh for the density of states): 17 s on 16 vCPUs (Intel Xeon)."]}}